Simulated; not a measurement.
{"formula": "KFePd3O8", "space_group": "Cm", "property": "orbital make-up of the electronic states", "method": {"name": "r²SCAN, with Löwdin's projections of the states", "program": "our DFT code", "known_error": "In our tests on 61 crystals, our DFT code and VASP agreed within 0.05 eV on a centre and 1 point on a share nine times in ten, but another choice of orbitals often changes a share by 10 to 60% of itself, and typically moves a centre by 0.1 eV, or by 0.3 for an early metal's d and 0.7 for a metal's p."}, "notes": ["Our DFT code projects the states on free atoms' orbitals, made orthogonal by Löwdin's method, and our own script averages over energy, so counts and shares are approximate.", "A shell's centre is the mean energy of the middle 80% of its filled states, over all its element's atoms, and its marks are the means around their 10% and 90% points. Its count includes its share of the bonds, so a formally empty shell has one too.", "What a shell has below the lowest energy that is counted, as in the 2s bands of N, O and F, is left out, so its count can be short.", "Energies are from the valence-band top, and states are counted down to −12 eV, or −17 for K 3p. A shell may have gaps between its marks, so its centre is a mean and needn't be a level. Weight in a distant band can pull a mark far out, and the centre too.", "The shares of the highest filled and the lowest empty state are means over any states that are degenerate with them. Those within 0.3 eV can differ, since a flatter band nearby can outweigh that state.", "The rest of the states lies in shells that aren't named, such as most elements' outer s, or in no orbital, as between the atoms. Most metals' empty p shells aren't projected on, so their neighbours' counts and shares take in part of that weight.", "The remaining notes are on the crystal's structure and ground state.", "r²SCAN can choose the wrong magnetic order, or give one to a crystal that really has none."], "caution": "The crystal's structure or ground state is in some doubt; see the notes after the results.", "structure": {"cell": {"a": 13.875, "b": 3.061, "c": 9.614, "beta": 131.64}, "sites": [["K", "2a", 0, 0, 0], ["Fe", "2a", 0.3352, 0, 0.1847], ["Pd", "2a", 0.1363, 0, 0.4648], ["Pd", "2a", 0.6585, 0, 0.8148], ["Pd", "2a", 0.851, 0, 0.5296], ["O", "2a", 0.0395, 0, 0.7425], ["O", "2a", 0.2837, 0, 0.9216], ["O", "2a", 0.3489, 0, 0.3963], ["O", "2a", 0.3359, 0, 0.6546], ["O", "2a", 0.6566, 0, 0.3469], ["O", "2a", 0.6105, 0, 0.5679], ["O", "2a", 0.7067, 0, 0.0604], ["O", "2a", 0.9489, 0, 0.2571]], "relaxed_in": "r²SCAN", "starting_structure": "a guess, made by putting other elements into another crystal's structure, and relaxing or resizing it with learned potentials"}, "values": {"filled_shells": {"K 3p": {"electrons_per_atom": 6.0, "centre_eV": -12.97, "lower_mark_eV": -13.5, "upper_mark_eV": -12.7}, "Fe 3d": {"electrons_per_atom": 5.7, "centre_eV": -4.34, "lower_mark_eV": -6.5, "upper_mark_eV": -1.1}, "Pd 4d": {"electrons_per_atom": 7.9, "centre_eV": -4.43, "lower_mark_eV": -7.1, "upper_mark_eV": -1.5}, "O 2p": {"electrons_per_atom": 4.9, "centre_eV": -3.87, "lower_mark_eV": -6.9, "upper_mark_eV": -1.3}}, "shares_within_0.3_eV_of_the_valence_band_top_percent": {"O 2p": 57, "Fe 3d": 27, "Pd 4d": 11, "the rest": 5}, "shares_within_0.3_eV_of_the_conduction_band_bottom_percent": {"Pd 4d": 43, "O 2p": 41, "Fe 3d": 7, "the rest": 9}, "shares_of_the_highest_filled_state_percent": {"O 2p": 58, "Fe 3d": 28, "Pd 4d": 10, "the rest": 4}, "shares_of_the_lowest_empty_state_percent": {"Pd 4d": 46, "O 2p": 40, "Fe 3d": 4, "the rest": 10}}, "ground_state": {"method": "r²SCAN", "program": "our DFT code", "energy_above_hull_meV_per_atom": 0, "magnetic_order": "antiferromagnetic"}, "notes_on_the_results": {"notes": ["The highest energy at which K 3p holds most of the states is −12.50 eV, and the next band begins 4.60 eV above that.", "The remaining notes are on the crystal's structure and ground state.", "The crystal's relaxation moved far from the starting structure.", "Without a U, the gap in r²SCAN of a compound with moments on an open d shell can be several times too narrow."]}, "run_times": {"this_property": ["Our DFT code, r²SCAN single point with density of states (26 atoms, 100 k-points, 640-point k-mesh for the density of states, spin-polarised): 19 min on 16 vCPUs (AMD EPYC)."]}}